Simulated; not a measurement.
{"material": "amorphous Si₉₂Sc₈ oxynitride with 40% N", "family": "silicate, aluminate and oxynitride glasses", "design": {"Al": 0, "Mg": 0, "Sr": 0, "La": 0, "Y": 0, "Sc": 8, "Ta": 0, "Ti": 0, "nitrogen": 40}, "nominal_atomic_percent": {"Si": 34.94, "Sc": 3.04, "O": 37.22, "N": 24.81}, "method": "One small cell of this glass, which a learned potential quenched from the melt. r²SCAN in the DFT code relaxed the atoms without spin, in a cell whose volume the potential had set, and HSE06 was run on the result. A gap lies between a cell's highest filled and lowest empty levels at Γ, so tail and defect states count. The formation energy is from the elements' crystals and O₂ and N₂ molecules, with no correction. The quench is many orders of magnitude faster than any real melt's, and the glass has no hydrogen or pores, so a deposited film may be denser or lighter. This composition may crystallise, unmix or lose nitrogen when it is really melted.", "check_against_measurements": "None of these values has been checked against measurements.", "atoms_in_the_cell": {"N": 19, "O": 30, "Sc": 3, "Si": 27}, "shows_crystalline_order": false, "formation_energy_ev_per_atom": -2.141, "r2scan_gap_ev": 3.35, "hse06_gap_ev": 4.482, "relaxation": {"converged": true, "steps": 9, "energy_change_ev": -0.114, "largest_force_left_ev_per_angstrom": 0.043}, "structure_from_the_learned_potential": {"cubic_cell_side_angstrom": 9.96, "positions_angstrom": {"N": [[7.296, 2.807, 8.563], [8.79, 6.07, 2.621], [8.466, 3.003, 1.396], [5.167, 2.882, 4.32], [4.929, 5.636, 4.043], [9.121, 7.748, 5.889], [4.253, 7.175, 2.247], [2.663, 1.285, 3.573], [9.334, 1.012, 7.413], [5.969, 9.792, 9.623], [1.67, 6.233, 1.531], [1.223, 4.476, 3.294], [0.98, 2.554, 5.718], [6.271, 7.49, 7.779], [6.485, 7.913, 3.804], [5.024, 0.976, 2.13], [7.287, 2.778, 6.111], [7.688, 1.36, 3.725], [5.39, 4.736, 6.556]], "O": [[6.198, 5.177, 8.737], [3.744, 6.562, 7.888], [0.682, 9.773, 4.928], [6.796, 0.215, 7.016], [9.69, 6.722, 8.12], [2.983, 4.271, 5.381], [2.027, 8.908, 2.179], [1.807, 8.524, 7.659], [7.39, 7.842, 1.204], [2.802, 0.541, 6.063], [9.822, 3.391, 8.561], [4.12, 1.956, 9.61], [4.343, 9.184, 7.464], [0.256, 1.116, 2.595], [3.166, 8.106, 9.919], [8.833, 8.669, 3.399], [0.479, 5.204, 5.858], [3.806, 4.425, 1.856], [8.316, 8.736, 9.044], [2.028, 0.976, 0.713], [7.595, 4.032, 3.612], [8.207, 0.421, 1.179], [1.936, 3.539, 0.554], [0.972, 7.214, 3.947], [8.377, 4.984, 0.202], [1.927, 2.052, 8.259], [3.952, 8.056, 5.061], [8.035, 5.278, 7.032], [6.35, 5.2, 1.711], [5.075, 0.339, 4.835]], "Sc": [[7.83, 6.561, 9.003], [7.213, 9.592, 4.742], [9.816, 8.848, 7.621]], "Si": [[5.989, 9.102, 8.018], [7.895, 4.598, 2.048], [2.768, 7.604, 1.496], [0.507, 2.288, 7.469], [2.483, 2.204, 9.751], [4.89, 7.33, 3.887], [6.848, 4.066, 7.293], [8.539, 3.415, 9.634], [4.59, 4.351, 5.088], [1.402, 4.115, 5.024], [1.756, 0.566, 2.256], [5.303, 6.072, 7.669], [6.971, 2.765, 4.418], [7.793, 7.491, 2.784], [7.482, 9.251, 0.364], [4.441, 1.476, 3.603], [4.896, 5.51, 2.343], [5.033, 0.972, 0.541], [0.541, 6.055, 2.876], [0.009, 8.34, 4.569], [7.755, 1.648, 7.319], [4.005, 9.501, 5.795], [9.358, 6.175, 6.611], [3.125, 7.994, 8.325], [1.688, 1.127, 5.024], [2.18, 4.579, 1.792], [8.644, 1.529, 2.299]]}}, "structure_relaxed_by_dft": {"cubic_cell_side_angstrom": 9.96, "positions_angstrom": {"N": [[7.314, 2.823, 8.559], [8.783, 6.08, 2.622], [8.502, 3.016, 1.411], [5.192, 2.897, 4.29], [4.914, 5.638, 4.054], [9.171, 7.75, 5.912], [4.26, 7.161, 2.242], [2.664, 1.315, 3.571], [9.328, 0.997, 7.423], [5.967, 9.797, 9.623], [1.685, 6.238, 1.525], [1.213, 4.485, 3.282], [0.965, 2.556, 5.735], [6.266, 7.5, 7.745], [6.476, 7.904, 3.843], [5.008, 0.969, 2.125], [7.3, 2.788, 6.104], [7.689, 1.362, 3.712], [5.383, 4.735, 6.555]], "O": [[6.193, 5.196, 8.718], [3.736, 6.556, 7.882], [0.694, 9.78, 4.88], [6.794, 0.225, 7.026], [9.698, 6.708, 8.126], [2.982, 4.236, 5.337], [2.063, 8.912, 2.201], [1.806, 8.504, 7.658], [7.347, 7.872, 1.252], [2.78, 0.541, 6.056], [9.838, 3.384, 8.578], [4.134, 1.98, 9.602], [4.325, 9.177, 7.468], [0.262, 1.093, 2.553], [3.175, 8.117, 9.912], [8.809, 8.676, 3.423], [0.489, 5.208, 5.841], [3.8, 4.416, 1.87], [8.299, 8.699, 9.072], [2.08, 0.956, 0.712], [7.618, 4.051, 3.639], [8.191, 0.439, 1.158], [1.932, 3.525, 0.563], [0.967, 7.216, 3.921], [8.379, 4.997, 0.201], [1.921, 2.008, 8.263], [3.919, 8.07, 5.042], [8.046, 5.266, 7.034], [6.345, 5.173, 1.73], [5.059, 0.338, 4.843]], "Sc": [[7.827, 6.547, 8.981], [7.189, 9.605, 4.75], [9.812, 8.818, 7.662]], "Si": [[5.986, 9.107, 8.01], [7.897, 4.59, 2.059], [2.785, 7.609, 1.491], [0.497, 2.282, 7.487], [2.497, 2.209, 9.75], [4.871, 7.332, 3.888], [6.833, 4.065, 7.304], [8.545, 3.437, 9.643], [4.592, 4.342, 5.086], [1.397, 4.112, 5.011], [1.773, 0.567, 2.247], [5.297, 6.079, 7.655], [6.994, 2.778, 4.414], [7.779, 7.49, 2.81], [7.468, 9.245, 0.38], [4.448, 1.496, 3.602], [4.892, 5.496, 2.356], [5.031, 0.975, 0.535], [0.536, 6.059, 2.857], [0.017, 8.339, 4.565], [7.759, 1.665, 7.314], [3.979, 9.499, 5.802], [9.374, 6.161, 6.617], [3.124, 7.985, 8.316], [1.675, 1.143, 5.017], [2.186, 4.578, 1.788], [8.645, 1.525, 2.29]]}}, "run_times": ["a learned potential's quench at 7 K/ps in LAMMPS, 4 melts to a run, 4 runs (400 to 403 atoms): 3,263 to 4,402 s each on 4 vCPUs (AMD EPYC, Intel Xeon).", "a learned potential's quench of 6 small cells in LAMMPS (79 atoms): 326 s on 4 vCPUs (AMD EPYC).", "r²SCAN relaxation, 6 runs (79 to 84 atoms): 19 to 74 s each on 16 vCPUs (Intel Xeon).", "r²SCAN single point, 6 runs (79 to 84 atoms): 7 to 24 s each on 16 vCPUs (Intel Xeon).", "HSE06 single point, 6 runs (79 to 84 atoms): 14 to 44 s each on 16 vCPUs (Intel Xeon)."]}